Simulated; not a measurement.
{"subject": "Diffusion of Ru along the Σ5 (001) twist boundary of Rh (fcc)", "series": ["Solutes and the host's own atoms diffusing along the Σ5 (001) twist boundary of Rh (fcc), in which the moving element changes", "Diffusion of Ru along grain boundaries of Rh (fcc), in which the boundary changes", "Diffusion of Ru along the Σ5 (001) twist boundary of metals, in which the host changes"], "method": "Plane-wave PAW r²SCAN, at a cutoff of 450 eV, with no spin–orbit coupling, zero-point energy, tunnelling or entropy. The periodic cell has 150 sites and one defect, 8.5 Å from its images. Its size is fixed, as are the atoms at its second boundary, 13.6 Å away on one side and 15.4 Å on the other side. The perfect crystal's cell has 108 sites, and meshes that are about as dense. A learned potential proposed the defect's forms and the hops between them, some of several atoms at once, within about 4.5 Å of the boundary. An optimiser of ours then relaxed on r²SCAN's forces the forms that might be lowest, and the forms and saddles of the lowest routes, aiming at 0.03 eV/Å, on 5 k-points and with a Gaussian smearing of 0.25 eV. Those runs had no spin. It passed by those of the host's hops that the potential, corrected by the case's DFT results, put about 0.3 eV or more under their route's top. Hops in which atoms pass from site to site in a ring round the cell were left out. Each relaxed hop was traced from end to end, in steps that move no atom by more than about 1 Å, so a short one may have no points but its ends and its top. No frequencies were calculated. Each energy is a single point on 27 k-points, with a search for lower electronic states, extrapolated from a smearing of 0.15 eV. There the program solves a few k-points and interpolates to the rest, and the search's trials take a coarser mesh. The other methods are such single points on r²SCAN's deciding structures, on 27 k-points, scaled to their own volume of Rh: PBEsol (360 eV, lengths × 0.9943) and RPBE (360 eV, lengths × 1.0142). Lengths, charges and moments are r²SCAN's. A route is a chain of hops that carries Ru on without end, at least partly along the named direction, and its migration barrier is its highest point over that defect's lowest form. A guest and its vacancy or extra atom travel together, within about half the cell's width, so routes on which they part are left out. Each activation energy counts from the lowest state in its own cell, so where the boundary binds the mover it can have a higher one than the crystal and still carry more. An activation energy adds the cost of forming that defect from the lowest state of Ru in the same cell, with the host's atoms taken from or given to the perfect crystal.", "known_errors": "In random cases without a gap, a second search, twice as hard and on another potential, changed the easiest direction's value by 0.03 eV on average (2% of the mean value), and by over 0.1 eV in 4 of 32, and the other direction's by 0.02 eV on average (1% of the mean value), and by over 0.1 eV in 3 of 32. In tests, mostly of metals' grain boundaries, a new search in a cell of about twice the area changed the easiest direction's value by 0.15 eV on average (8% of the mean value), and by over 0.1 eV in 7 of 12, and the other direction's by 0.13 eV on average (6% of the mean value), and by over 0.1 eV in 3 of 11. One ordered boundary or interface at 0 K isn't a real one, which is more disordered and has many routes.", "lab_check": "This sort missed its lab check, of activation energies in metals. Differences between guests in one metal were off by 0.41 eV, or 148% of their measured size. Differences between metals' self-diffusion were off by 0.50 eV, or 54% of their measured size. Most guests' measurements are of the triple product, which includes segregation, and were compared with the route's top over the guest in the perfect crystal. The median of three of our higher-energy boundaries stood for a polycrystal. Each was taken in its easiest direction, though a real polycrystal needs the harder ones too.", "clean_boundary": {"method": "r²SCAN", "crystal": "fcc", "sigma": 5, "disorientation_deg": 36.87, "energy_J_m2": 1.203, "excess_volume_A": 0.25, "work_of_separation_J_m2": 4.09, "roomiest_hole_radius_A": 2.0, "roomiest_hole_radius_in_the_bulk_A": 1.9, "repeat_in_coincidence_cells": 1, "found_by": "A search of 1,241 trials on interatomic potentials, ranked by the learned PET-MAD, varied the grains' slide, the boundary's number of atoms and its repeat, at the crystal's composition. r²SCAN relaxed the lowest candidates, and this is the lowest of those that ended soundly, or the simplest that ties with it. Another form lies within 3% of its energy."}, "doubts": ["Some of these results are doubtful; see the notes after them."], "in_the_perfect_crystal": [{"defect": "Ru on a site", "searched": {"PET-MAD": {"starts": 5, "forms": 1}, "r²SCAN": {"forms": 1}}, "forms": [{"form": "A", "Ru": {"neighbours_A": {"Rh": [2.67, 2.67, 2.67, 2.67, 2.67, 2.67, 2.67, 2.67, 2.67, 2.67, 2.67, 2.67]}, "next_atom_beyond_those_A": 3.8, "Voronoi_volume_A3": 13.5, "from_the_nearest_Rh_site_A": 0.0, "Bader_charge_e": 0.25}, "over_the_lowest_form_eV": {"r²SCAN": 0.0}}], "lowest_form_over_the_lowest_state_of_Ru_here_eV": {"r²SCAN": 0.0, "PBEsol": 0.0, "RPBE": 0.0}}, {"defect": "Ru in place of Rh, with one Rh vacancy", "searched": {"PET-MAD": {"starts": 20, "forms": 5, "paths": 11}, "r²SCAN": {"forms": 5, "paths": 1}}, "forms": [{"form": "A", "Ru": {"neighbours_A": {"Rh": [2.66, 2.66, 2.66, 2.66, 2.67, 2.67, 2.68, 2.68, 2.68, 2.68, 2.69, 2.69]}, "next_atom_beyond_those_A": 3.79, "Voronoi_volume_A3": 13.6, "from_the_nearest_Rh_site_A": 0.02, "Bader_charge_e": 0.26}, "emptiest_Rh_site_before_it_was_emptied": {"neighbours_A": {"Rh": [2.69, 2.69, 2.69, 2.69, 2.69, 2.69, 2.69, 2.69, 2.69, 2.69, 2.69, 2.69]}, "next_atom_beyond_those_A": 3.8, "Voronoi_volume_A3": 13.7}, "nearest_atom_to_that_site_now_A": 2.64, "Ru_to_that_A": 5.35, "over_the_lowest_form_eV": {"r²SCAN": 0.0}}, {"form": "B", "Ru": {"neighbours_A": {"Rh": [2.66, 2.66, 2.66, 2.66, 2.67, 2.67, 2.67, 2.67, 2.69, 2.69, 2.69, 2.69]}, "next_atom_beyond_those_A": 3.8, "Voronoi_volume_A3": 13.5, "from_the_nearest_Rh_site_A": 0.02, "Bader_charge_e": 0.23}, "emptiest_Rh_site_before_it_was_emptied": {"neighbours_A": {"Rh": [2.69, 2.69, 2.69, 2.69, 2.69, 2.69, 2.69, 2.69, 2.69, 2.69, 2.69, 2.69]}, "next_atom_beyond_those_A": 3.8, "Voronoi_volume_A3": 13.7}, "nearest_atom_to_that_site_now_A": 2.64, "Ru_to_that_A": 3.78, "over_the_lowest_form_eV": {"r²SCAN": 0.02}}, {"form": "C", "Ru": {"neighbours_A": {"Rh": [2.67, 2.67, 2.67, 2.67, 2.67, 2.67, 2.67, 2.68, 2.68, 2.68, 2.69, 2.69]}, "next_atom_beyond_those_A": 3.8, "Voronoi_volume_A3": 13.5, "from_the_nearest_Rh_site_A": 0.0, "Bader_charge_e": 0.24}, "emptiest_Rh_site_before_it_was_emptied": {"neighbours_A": {"Rh": [2.69, 2.69, 2.69, 2.69, 2.69, 2.69, 2.69, 2.69, 2.69, 2.69, 2.69, 2.69]}, "next_atom_beyond_those_A": 3.8, "Voronoi_volume_A3": 13.7}, "nearest_atom_to_that_site_now_A": 2.64, "Ru_to_that_A": 4.65, "over_the_lowest_form_eV": {"r²SCAN": 0.05}}, {"form": "D", "Ru": {"neighbours_A": {"Rh": [2.63, 2.64, 2.64, 2.64, 2.66, 2.66, 2.66, 2.68, 2.68, 2.68, 2.68]}, "next_atom_beyond_those_A": 3.76, "Voronoi_volume_A3": 14.3, "from_the_nearest_Rh_site_A": 0.01, "Bader_charge_e": 0.25}, "emptiest_Rh_site_before_it_was_emptied": {"neighbours_A": {"Rh": [2.69, 2.69, 2.69, 2.69, 2.69, 2.69, 2.69, 2.69, 2.69, 2.69, 2.69, 2.69]}, "next_atom_beyond_those_A": 3.8, "Voronoi_volume_A3": 13.7}, "nearest_atom_to_that_site_now_A": 2.63, "Ru_to_that_A": 2.67, "over_the_lowest_form_eV": {"r²SCAN": 0.08}}], "lowest_form_over_the_lowest_state_of_Ru_here_eV": {"r²SCAN": 1.79, "PBEsol": 2.03, "RPBE": 1.68}, "main_hops": [{"hop": 1, "between_forms": ["D", "D"], "atoms_that_move_A": [["Ru", 2.66]], "Ru_at_the_top": {"neighbours_A": {"Rh": [2.44, 2.44, 2.44, 2.44, 2.88, 2.89, 2.9, 2.9]}, "next_atom_beyond_those_A": 3.53, "Voronoi_volume_A3": 17.0, "Bader_charge_e": 0.4, "moment_muB": 1.63}, "top_over_its_two_ends_eV": {"r²SCAN": [2.04, 2.04]}, "top_over_the_lowest_form_eV": {"r²SCAN": 2.12}}], "lowest_route_in_any_direction": {"hops_in_a_repeat": 4, "repeat_A": 2.69, "highest_hop": 1, "migration_barrier_eV": {"r²SCAN": 2.12, "PBEsol": 2.41, "RPBE": 2.08}}}, {"defect": "Ru as an interstitial, or on a site beside an interstitial Rh atom", "not_calculated": "The learned potential put this defect's forms, and any routes that it found, over 1 eV above another's."}], "at_the_boundary": [{"defect": "Ru on a site", "searched": {"PET-MAD": {"starts": 36, "forms": 20}, "r²SCAN": {"forms": 18}}, "forms": [{"form": "A", "Ru": {"height_A": 2.94, "neighbours_A": {"Rh": [2.61, 2.62, 2.63, 2.65, 2.66, 2.67, 2.69, 2.7, 2.7, 2.7, 2.7, 2.76]}, "next_atom_beyond_those_A": 3.78, "Voronoi_volume_A3": 13.5, "from_the_nearest_Rh_site_A": 0.03, "Bader_charge_e": 0.25}, "over_the_lowest_form_eV": {"r²SCAN": 0.0}}, {"form": "B", "Ru": {"height_A": 2.97, "neighbours_A": {"Rh": [2.62, 2.62, 2.62, 2.63, 2.68, 2.68, 2.68, 2.68, 2.68, 2.68, 2.68, 2.68]}, "next_atom_beyond_those_A": 3.8, "Voronoi_volume_A3": 13.3, "from_the_nearest_Rh_site_A": 0.03, "Bader_charge_e": 0.24}, "over_the_lowest_form_eV": {"r²SCAN": 0.08}}], "lowest_form_over_the_lowest_state_of_Ru_here_eV": {"r²SCAN": 0.0, "PBEsol": 0.0, "RPBE": 0.0}}, {"defect": "Ru in place of Rh, with one Rh vacancy", "searched": {"PET-MAD": {"starts": 292, "forms": 327, "paths": 483}, "r²SCAN": {"forms": 62, "paths": 32, "further_tops_looked_at": 9}}, "forms": [{"form": "A", "Ru": {"height_A": 1.15, "neighbours_A": {"Rh": [2.46, 2.57, 2.58, 2.59, 2.59, 2.62, 2.64, 2.66, 2.69, 2.71]}, "next_atom_beyond_those_A": 3.7, "Voronoi_volume_A3": 13.9, "from_the_nearest_Rh_site_A": 0.14, "Bader_charge_e": 0.24}, "emptiest_Rh_site_before_it_was_emptied": {"height_A": 1.15, "neighbours_A": {"Rh": [2.46, 2.63, 2.64, 2.64, 2.65, 2.66, 2.66, 2.7, 2.72, 2.78]}, "next_atom_beyond_those_A": 3.43, "Voronoi_volume_A3": 14.5}, "nearest_atom_to_that_site_now_A": 1.56, "Ru_to_that_A": 3.53, "host_atoms_well_off_their_sites": 1, "over_the_lowest_form_eV": {"r²SCAN": 0.0}}, {"form": "B", "Ru": {"height_A": 1.15, "neighbours_A": {"Rh": [2.46, 2.57, 2.58, 2.59, 2.59, 2.62, 2.64, 2.66, 2.69, 2.72]}, "next_atom_beyond_those_A": 3.7, "Voronoi_volume_A3": 13.9, "from_the_nearest_Rh_site_A": 0.14, "Bader_charge_e": 0.24}, "emptiest_Rh_site_before_it_was_emptied": {"height_A": 1.15, "neighbours_A": {"Rh": [2.46, 2.63, 2.64, 2.64, 2.65, 2.66, 2.66, 2.7, 2.72, 2.78]}, "next_atom_beyond_those_A": 3.42, "Voronoi_volume_A3": 14.5}, "nearest_atom_to_that_site_now_A": 1.58, "Ru_to_that_A": 3.52, "host_atoms_well_off_their_sites": 1, "over_the_lowest_form_eV": {"r²SCAN": 0.01}}, {"form": "C", "Ru": {"height_A": 0.75, "neighbours_A": {"Rh": [2.51, 2.52, 2.53, 2.58, 2.68, 2.69, 2.7, 2.73, 2.75]}, "next_atom_beyond_those_A": 3.19, "Voronoi_volume_A3": 15.5, "from_the_nearest_Rh_site_A": 1.3, "Bader_charge_e": 0.26}, "emptiest_Rh_site_before_it_was_emptied": {"height_A": 1.15, "neighbours_A": {"Rh": [2.46, 2.63, 2.64, 2.64, 2.65, 2.66, 2.66, 2.7, 2.72, 2.78]}, "next_atom_beyond_those_A": 3.42, "Voronoi_volume_A3": 14.5}, "nearest_atom_to_that_site_now_A": 1.58, "Ru_to_that_A": 1.58, "over_the_lowest_form_eV": {"r²SCAN": 0.05}}, {"form": "D", "Ru": {"height_A": 0.98, "neighbours_A": {"Rh": [2.57, 2.63, 2.64, 2.68, 2.7, 2.72, 2.72, 2.73, 2.74, 2.74, 3.05]}, "next_atom_beyond_those_A": 3.72, "Voronoi_volume_A3": 15.2, "from_the_nearest_Rh_site_A": 0.23, "Bader_charge_e": 0.24}, "emptiest_Rh_site_before_it_was_emptied": {"height_A": 1.14, "neighbours_A": {"Rh": [2.47, 2.63, 2.64, 2.64, 2.65, 2.66, 2.66, 2.7, 2.73, 2.77]}, "next_atom_beyond_those_A": 3.42, "Voronoi_volume_A3": 14.5}, "nearest_atom_to_that_site_now_A": 1.55, "Ru_to_that_A": 2.29, "host_atoms_well_off_their_sites": 1, "over_the_lowest_form_eV": {"r²SCAN": 0.22}}, {"form": "E", "Ru": {"height_A": 0.98, "neighbours_A": {"Rh": [2.57, 2.63, 2.64, 2.68, 2.7, 2.71, 2.72, 2.73, 2.74, 2.74, 3.05]}, "next_atom_beyond_those_A": 3.72, "Voronoi_volume_A3": 15.2, "from_the_nearest_Rh_site_A": 0.24, "Bader_charge_e": 0.24}, "emptiest_Rh_site_before_it_was_emptied": {"height_A": 1.15, "neighbours_A": {"Rh": [2.46, 2.63, 2.64, 2.64, 2.65, 2.66, 2.66, 2.7, 2.73, 2.78]}, "next_atom_beyond_those_A": 3.42, "Voronoi_volume_A3": 14.5}, "nearest_atom_to_that_site_now_A": 1.55, "Ru_to_that_A": 2.29, "host_atoms_well_off_their_sites": 1, "over_the_lowest_form_eV": {"r²SCAN": 0.24}}, {"form": "F", "Ru": {"height_A": 0.98, "neighbours_A": {"Rh": [2.57, 2.64, 2.65, 2.68, 2.7, 2.71, 2.72, 2.73, 2.74, 2.74, 3.05]}, "next_atom_beyond_those_A": 3.72, "Voronoi_volume_A3": 15.2, "from_the_nearest_Rh_site_A": 0.25, "Bader_charge_e": 0.24}, "emptiest_Rh_site_before_it_was_emptied": {"height_A": 1.15, "neighbours_A": {"Rh": [2.46, 2.63, 2.64, 2.64, 2.65, 2.66, 2.66, 2.7, 2.73, 2.77]}, "next_atom_beyond_those_A": 3.43, "Voronoi_volume_A3": 14.5}, "nearest_atom_to_that_site_now_A": 1.53, "Ru_to_that_A": 2.28, "host_atoms_well_off_their_sites": 1, "over_the_lowest_form_eV": {"r²SCAN": 0.24}}, {"form": "G", "Ru": {"height_A": 0.98, "neighbours_A": {"Rh": [2.57, 2.63, 2.64, 2.68, 2.7, 2.72, 2.72, 2.73, 2.74, 2.74, 3.06]}, "next_atom_beyond_those_A": 3.72, "Voronoi_volume_A3": 15.2, "from_the_nearest_Rh_site_A": 0.25, "Bader_charge_e": 0.24}, "emptiest_Rh_site_before_it_was_emptied": {"height_A": 1.15, "neighbours_A": {"Rh": [2.47, 2.63, 2.64, 2.64, 2.65, 2.66, 2.66, 2.7, 2.72, 2.77]}, "next_atom_beyond_those_A": 3.42, "Voronoi_volume_A3": 14.5}, "nearest_atom_to_that_site_now_A": 1.54, "Ru_to_that_A": 2.28, "host_atoms_well_off_their_sites": 1, "over_the_lowest_form_eV": {"r²SCAN": 0.26}}], "lowest_form_over_the_lowest_state_of_Ru_here_eV": {"r²SCAN": 1.33, "PBEsol": 1.49, "RPBE": 1.22}, "main_hops": [{"hop": 1, "between_forms": ["one that isn't listed", "one that isn't listed"], "atoms_that_move_A": [["Ru", 2.09], ["Rh", 1.16], ["Rh", 1.14]], "Ru_at_the_top": {"height_A": 0.02, "neighbours_A": {"Rh": [2.61, 2.62, 2.62, 2.63, 2.74, 2.76, 3.0, 3.02]}, "next_atom_beyond_those_A": 3.27, "Voronoi_volume_A3": 17.3, "Bader_charge_e": 0.34, "moment_muB": 1.5}, "top_over_the_lowest_form_eV": {"r²SCAN": 0.73}}, {"hop": 2, "between_forms": ["G", "D"], "atoms_that_move_A": [["Ru", 2.09], ["Rh", 1.17], ["Rh", 1.15]], "Ru_at_the_top": {"height_A": 0.0, "neighbours_A": {"Rh": [2.61, 2.61, 2.62, 2.63, 2.76, 2.77, 3.02, 3.02]}, "next_atom_beyond_those_A": 3.29, "Voronoi_volume_A3": 17.4, "Bader_charge_e": 0.34, "moment_muB": 1.53}, "top_over_its_two_ends_eV": {"r²SCAN": [0.47, 0.51]}, "top_over_the_lowest_form_eV": {"r²SCAN": 0.73}}, {"hop": 3, "between_forms": ["E", "F"], "atoms_that_move_A": [["Ru", 2.09], ["Rh", 1.18], ["Rh", 1.14]], "Ru_at_the_top": {"height_A": 0.02, "neighbours_A": {"Rh": [2.61, 2.62, 2.62, 2.63, 2.74, 2.77, 3.01, 3.02]}, "next_atom_beyond_those_A": 3.28, "Voronoi_volume_A3": 17.4, "Bader_charge_e": 0.34, "moment_muB": 1.51}, "top_over_its_two_ends_eV": {"r²SCAN": [0.49, 0.49]}, "top_over_the_lowest_form_eV": {"r²SCAN": 0.74}}, {"hop": 4, "between_forms": ["one that isn't listed", "G"], "atoms_that_move_A": [["Rh", 2.46], ["Rh", 1.24], ["Rh", 1.23]], "Rh_at_the_top": {"height_A": 0.93, "neighbours_A": {"Ru": [2.46], "Rh": [2.49, 2.5, 2.52, 2.89, 2.9, 2.91, 2.92, 3.0, 3.01]}, "next_atom_beyond_those_A": 3.55, "Voronoi_volume_A3": 16.0, "Bader_charge_e": 0.02}, "top_over_the_lowest_form_eV": {"r²SCAN": 0.77}}, {"hop": 5, "between_forms": ["one that isn't listed", "one that isn't listed"], "atoms_that_move_A": [["Rh", 2.47], ["Rh", 1.25], ["Rh", 1.23]], "Rh_at_the_top": {"height_A": 0.94, "neighbours_A": {"Ru": [2.46], "Rh": [2.5, 2.5, 2.52, 2.88, 2.88, 2.91, 2.95, 3.02, 3.03]}, "next_atom_beyond_those_A": 3.52, "Voronoi_volume_A3": 16.0, "Bader_charge_e": 0.02}, "top_over_the_lowest_form_eV": {"r²SCAN": 0.78}}], "lowest_route_along_[310]": {"hops_in_a_repeat": 36, "repeat_A": {"[310]": 6.01, "[-130]": 6.01}, "highest_hop": 5, "migration_barrier_eV": {"r²SCAN": 0.78, "PBEsol": 0.83, "RPBE": 0.79}}, "lowest_route_along_[-130]": {"hops_in_a_repeat": 21, "repeat_A": {"[310]": 0.0, "[-130]": 6.01}, "highest_hop": 5, "migration_barrier_eV": {"r²SCAN": 0.78, "PBEsol": 0.78, "RPBE": 0.67}}}, {"defect": "Ru as an interstitial, or on a site beside an interstitial Rh atom", "searched": {"PET-MAD": {"starts": 260, "forms": 169, "paths": 1441}, "r²SCAN": {"forms": 34, "paths": 13, "further_tops_looked_at": 8}}, "forms": [{"form": "A", "Ru": {"height_A": 3.05, "neighbours_A": {"Rh": [2.59, 2.62, 2.63, 2.64, 2.65, 2.65, 2.67, 2.67, 2.67, 2.69, 2.71, 2.77]}, "next_atom_beyond_those_A": 3.73, "Voronoi_volume_A3": 13.3, "from_the_nearest_Rh_site_A": 0.11, "Bader_charge_e": 0.26}, "Rh_atom_farthest_off_a_site": {"height_A": 0.68, "neighbours_A": {"Rh": [2.52, 2.55, 2.57, 2.65, 2.65, 2.67, 2.68, 2.7, 2.71, 2.75, 2.83]}, "next_atom_beyond_those_A": 3.61, "Voronoi_volume_A3": 13.9, "from_the_nearest_Rh_site_A": 1.24}, "Ru_to_that_A": 5.3, "host_atoms_well_off_their_sites": 6, "over_the_lowest_form_eV": {"r²SCAN": 0.0}}, {"form": "B", "Ru": {"height_A": 3.05, "neighbours_A": {"Rh": [2.59, 2.62, 2.64, 2.64, 2.65, 2.65, 2.67, 2.67, 2.68, 2.69, 2.71, 2.77]}, "next_atom_beyond_those_A": 3.73, "Voronoi_volume_A3": 13.3, "from_the_nearest_Rh_site_A": 0.11, "Bader_charge_e": 0.26}, "Rh_atom_farthest_off_a_site": {"height_A": 0.68, "neighbours_A": {"Rh": [2.52, 2.55, 2.57, 2.65, 2.65, 2.66, 2.69, 2.7, 2.7, 2.76, 2.83]}, "next_atom_beyond_those_A": 3.62, "Voronoi_volume_A3": 13.9, "from_the_nearest_Rh_site_A": 1.24}, "Ru_to_that_A": 3.73, "host_atoms_well_off_their_sites": 6, "over_the_lowest_form_eV": {"r²SCAN": 0.02}}, {"form": "C", "Ru": {"height_A": 1.24, "neighbours_A": {"Rh": [2.5, 2.54, 2.56, 2.61, 2.64, 2.65, 2.65, 2.67, 2.68, 2.72, 2.83]}, "next_atom_beyond_those_A": 3.63, "Voronoi_volume_A3": 13.6, "from_the_nearest_Rh_site_A": 0.1, "Bader_charge_e": 0.22}, "Rh_atom_farthest_off_a_site": {"height_A": 0.67, "neighbours_A": {"Rh": [2.53, 2.55, 2.65, 2.65, 2.66, 2.66, 2.67, 2.71, 2.74, 2.83], "Ru": [2.56]}, "next_atom_beyond_those_A": 3.61, "Voronoi_volume_A3": 13.9, "from_the_nearest_Rh_site_A": 1.24}, "Ru_to_that_A": 2.56, "host_atoms_well_off_their_sites": 6, "over_the_lowest_form_eV": {"r²SCAN": 0.06}}, {"form": "D", "Ru": {"height_A": 1.32, "neighbours_A": {"Rh": [2.36, 2.49, 2.49, 2.49, 2.5, 2.51, 2.61, 2.63, 2.7]}, "next_atom_beyond_those_A": 3.27, "Voronoi_volume_A3": 13.0, "from_the_nearest_Rh_site_A": 0.42, "Bader_charge_e": 0.25}, "Rh_atom_farthest_off_a_site": {"height_A": 0.55, "neighbours_A": {"Rh": [2.39, 2.47, 2.48, 2.54, 2.56, 2.57, 2.57, 2.57, 2.68]}, "next_atom_beyond_those_A": 3.12, "Voronoi_volume_A3": 13.0, "from_the_nearest_Rh_site_A": 1.46}, "Ru_to_that_A": 4.01, "host_atoms_well_off_their_sites": 3, "over_the_lowest_form_eV": {"r²SCAN": 0.31}}, {"form": "E", "Ru": {"height_A": 0.77, "neighbours_A": {"Rh": [2.47, 2.48, 2.48, 2.54, 2.54, 2.67, 2.68, 2.72, 2.88, 2.96, 2.97]}, "next_atom_beyond_those_A": 3.24, "Voronoi_volume_A3": 13.8, "from_the_nearest_Rh_site_A": 0.92, "Bader_charge_e": 0.23}, "Rh_atom_farthest_off_a_site": {"height_A": 0.56, "neighbours_A": {"Rh": [2.38, 2.49, 2.53, 2.56, 2.56, 2.57, 2.58, 2.68], "Ru": [2.47]}, "next_atom_beyond_those_A": 3.08, "Voronoi_volume_A3": 13.0, "from_the_nearest_Rh_site_A": 1.44}, "Ru_to_that_A": 2.47, "host_atoms_well_off_their_sites": 2, "over_the_lowest_form_eV": {"r²SCAN": 0.43}}], "lowest_form_over_the_lowest_state_of_Ru_here_eV": {"r²SCAN": 1.7, "PBEsol": 1.81, "RPBE": 1.52}, "main_hops": [{"hop": 1, "between_forms": ["one that isn't listed", "one that isn't listed"], "atoms_that_move_A": [["Ru", 1.6], ["Rh", 1.49], ["Rh", 0.91], ["Rh", 0.85]], "Ru_at_the_top": {"height_A": 1.21, "neighbours_A": {"Rh": [2.39, 2.39, 2.41, 2.45, 2.5, 2.51, 2.65, 2.94, 3.05, 3.07]}, "next_atom_beyond_those_A": 3.45, "Voronoi_volume_A3": 13.2, "Bader_charge_e": 0.25}, "top_over_the_lowest_form_eV": {"r²SCAN": 0.49}}, {"hop": 2, "between_forms": ["one that isn't listed", "one that isn't listed"], "atoms_that_move_A": [["Ru", 1.38], ["Rh", 0.93], ["Rh", 0.9]], "Ru_at_the_top": {"height_A": 0.71, "neighbours_A": {"Rh": [2.39, 2.4, 2.42, 2.44, 2.5, 2.52, 2.63, 2.93, 3.07, 3.08]}, "next_atom_beyond_those_A": 3.46, "Voronoi_volume_A3": 13.2, "Bader_charge_e": 0.25}, "top_over_the_lowest_form_eV": {"r²SCAN": 0.51}}, {"hop": 3, "between_forms": ["one that isn't listed", "one that isn't listed"], "atoms_that_move_A": [["Rh", 1.82], ["Rh", 1.49], ["Rh", 1.24], ["Ru", 1.24], ["Rh", 0.97]], "Ru_at_the_top": {"height_A": 1.01, "neighbours_A": {"Rh": [2.47, 2.5, 2.5, 2.51, 2.55, 2.73, 2.79, 2.79, 2.81, 2.82, 3.0]}, "next_atom_beyond_those_A": 3.26, "Voronoi_volume_A3": 13.9, "Bader_charge_e": 0.24}, "top_over_the_lowest_form_eV": {"r²SCAN": 0.56}}, {"hop": 4, "between_forms": ["E", "D"], "atoms_that_move_A": [["Rh", 1.82], ["Rh", 1.5], ["Ru", 1.24], ["Rh", 1.22], ["Rh", 0.95]], "Ru_at_the_top": {"height_A": 0.9, "neighbours_A": {"Rh": [2.47, 2.5, 2.5, 2.51, 2.55, 2.74, 2.79, 2.79, 2.81, 2.83, 3.0]}, "next_atom_beyond_those_A": 3.26, "Voronoi_volume_A3": 13.9, "Bader_charge_e": 0.24}, "top_over_its_two_ends_eV": {"r²SCAN": [0.14, 0.26]}, "top_over_the_lowest_form_eV": {"r²SCAN": 0.57}}], "lowest_route_along_[310]": {"hops_in_a_repeat": 9, "repeat_A": {"[310]": 6.01, "[-130]": 6.01}, "highest_hop": 4, "migration_barrier_eV": {"r²SCAN": 0.57, "PBEsol": 0.6, "RPBE": 0.51}}, "lowest_route_along_[-130]": {"hops_in_a_repeat": 9, "repeat_A": {"[310]": 6.01, "[-130]": 6.01}, "highest_hop": 4, "migration_barrier_eV": {"r²SCAN": 0.57, "PBEsol": 0.6, "RPBE": 0.51}}}], "result": {"in the perfect crystal": {"carried_in_r²SCAN_by": "Ru in place of Rh, with one Rh vacancy", "activation_energy_eV": {"r²SCAN": 3.91, "PBEsol": 4.44, "RPBE": 3.76}}, "along [310]": {"carried_in_r²SCAN_by": "Ru in place of Rh, with one Rh vacancy", "activation_energy_eV": {"r²SCAN": 2.11, "PBEsol": 2.31, "RPBE": 2.01}}, "along [-130]": {"carried_in_r²SCAN_by": "Ru in place of Rh, with one Rh vacancy", "activation_energy_eV": {"r²SCAN": 2.11, "PBEsol": 2.27, "RPBE": 1.9}}, "segregation_energy_eV_negative_if_bound": {"r²SCAN": -0.07, "PBEsol": -0.07, "RPBE": -0.06}, "easiest_top_over_the_lowest_state_in_the_perfect_crystal_eV": {"r²SCAN": 2.04, "PBEsol": 2.19, "RPBE": 1.83}, "easiest_direction_less_the_perfect_crystal_eV": {"r²SCAN": -1.8, "PBEsol": -2.17, "RPBE": -1.86}, "agreement": "The methods agree on the sign. In r²SCAN, PBEsol and RPBE the activation energy is lower along the boundary. They span 0.37 eV, or 17% of the largest.", "with_the_segregation_energy_counted": {"about": "That difference plus the segregation energy is the change in the activation energy of the flux of Ru, while it's dilute and in equilibrium with the perfect crystal. A strongly bound one soon fills its sites, and then gains less.", "easiest_direction_less_the_perfect_crystal_eV": {"r²SCAN": -1.88, "PBEsol": -2.24, "RPBE": -1.92}, "agreement": "The methods agree on the sign. In r²SCAN, PBEsol and RPBE that flux has a lower activation energy along the boundary. They span 0.36 eV, or 16% of the largest."}, "log10_rates": {"about": "The common logarithm of (kT/h) exp(−E/kT), per second, with that activation energy as E. The prefactor is assumed, and entropies and correlation are left out, so it may be off by a few powers of ten.", "at_100_C": {"easiest direction": {"r²SCAN": -15.6, "PBEsol": -17.8, "RPBE": -12.8, "spread": 5.0}, "perfect crystal": {"r²SCAN": -39.9, "PBEsol": -47.1, "RPBE": -37.9, "spread": 9.2}}, "at_400_C": {"easiest direction": {"r²SCAN": -2.7, "PBEsol": -3.8, "RPBE": -1.1, "spread": 2.7}, "perfect crystal": {"r²SCAN": -16.1, "PBEsol": -20.1, "RPBE": -15.0, "spread": 5.1}}}}, "structures": {"of": "Ru in place of Rh, with one Rh vacancy, at the boundary, relaxed in r²SCAN", "cell_A": [[6.0093, 6.0093, 0.0], [-6.0093, 6.0093, 0.0], [-1.7949, 2.9904, 29.013]], "boundary_at_z_A": 14.51, "symbols": "Rh Rh Rh Rh Rh Rh Rh Rh Rh Rh Rh Rh Rh Rh Rh Rh Rh Rh Rh Rh Rh Rh Rh Rh Rh Rh Rh Rh Rh Rh Rh Rh Rh Rh Rh Rh Rh Rh Rh Rh Rh Rh Rh Rh Rh Rh Rh Rh Rh Rh Rh Rh Rh Rh Rh Rh Rh Rh Rh Rh Rh Rh Rh Rh Rh Rh Rh Rh Rh Rh Rh Rh Rh Rh Rh Rh Rh Rh Rh Rh Rh Rh Rh Rh Rh Rh Rh Rh Rh Rh Rh Rh Rh Rh Rh Rh Rh Rh Rh Rh Rh Rh Rh Rh Rh Rh Rh Rh Rh Rh Rh Rh Rh Rh Rh Rh Rh Rh Rh Rh Rh Rh Rh Rh Rh Rh Rh Rh Rh Rh Rh Rh Rh Rh Rh Rh Rh Rh Rh Rh Rh Rh Rh Rh Rh Rh Rh Rh Ru", "lowest_form_A": [[1.2, 3.61, 0.05], [4.21, 0.6, 1.85], [1.78, 5.39, 2.1], [0.62, 1.82, 2.1], [5.42, 4.19, 2.1], [2.99, 3.03, 2.1], [1.83, 5.38, 28.81], [4.2, 4.18, 28.82], [0.62, 3.02, 28.82], [2.99, 7.82, 28.82], [1.2, 9.62, 0.05], [4.21, 6.61, 1.85], [1.78, 11.4, 2.1], [0.62, 7.83, 2.1], [5.42, 10.2, 2.1], [2.99, 9.04, 2.1], [1.83, 11.4, 28.81], [4.2, 10.19, 28.82], [0.62, 9.03, 28.82], [2.99, 13.83, 28.82], [4.8, 2.42, 3.92], [3.6, 4.84, 3.92], [2.41, 1.22, 3.92], [-0.02, 6.03, 3.92], [1.2, 3.63, 3.96], [5.39, 4.26, 5.84], [0.58, 1.84, 5.84], [3.0, 3.05, 5.84], [4.19, 6.66, 5.84], [1.8, 5.46, 5.84], [4.79, 2.47, 7.74], [-0.02, 6.08, 7.75], [2.39, 1.27, 7.75], [3.58, 4.88, 7.75], [1.18, 3.68, 7.75], [4.17, 6.7, 9.65], [1.77, 5.51, 9.66], [0.58, 1.89, 9.65], [5.39, 4.31, 9.65], [2.98, 3.1, 9.64], [4.79, 2.53, 11.54], [-0.02, 6.12, 11.57], [2.38, 7.33, 11.61], [3.59, 4.92, 11.58], [1.18, 3.72, 11.56], [3.0, 3.1, 13.35], [-0.65, 4.32, 13.38], [0.56, 1.94, 13.39], [1.79, 5.5, 13.57], [4.91, 2.4, 15.45], [1.3, 7.12, 15.65], [3.68, 5.82, 15.57], [0.07, 4.71, 15.68], [2.42, 3.47, 15.68], [-0.59, 6.5, 17.41], [0.63, 2.85, 17.45], [4.27, 4.08, 17.44], [3.08, 7.7, 17.44], [1.86, 5.3, 17.48], [2.45, 3.48, 19.35], [0.03, 4.69, 19.35], [3.65, 5.9, 19.36], [-1.16, 2.27, 19.37], [1.24, 7.09, 19.36], [4.23, 4.12, 21.26], [3.03, 7.71, 21.26], [0.65, 2.91, 21.25], [1.82, 5.3, 21.25], [-0.58, 6.51, 21.26], [-1.18, 2.33, 23.16], [2.43, 3.53, 23.17], [0.03, 4.73, 23.17], [1.22, 7.14, 23.17], [3.63, 5.93, 23.17], [-0.58, 6.55, 25.07], [3.02, 7.75, 25.07], [4.23, 4.16, 25.07], [0.61, 2.95, 25.07], [1.82, 5.36, 25.07], [2.42, 3.58, 26.95], [3.63, 5.98, 26.99], [0.01, 4.79, 26.99], [1.2, 7.18, 26.99], [-1.19, 8.37, 26.99], [4.8, 8.43, 3.92], [3.6, 10.86, 3.92], [2.41, 7.23, 3.92], [-0.02, 12.05, 3.92], [1.2, 9.64, 3.96], [5.39, 10.26, 5.84], [0.59, 7.85, 5.84], [3.0, 9.06, 5.84], [4.19, 12.67, 5.84], [1.79, 11.47, 5.84], [4.79, 8.48, 7.75], [-0.02, 12.08, 7.75], [2.39, 7.29, 7.75], [3.58, 10.88, 7.74], [1.18, 9.68, 7.75], [4.19, 12.7, 9.66], [1.78, 11.5, 9.65], [0.58, 7.9, 9.66], [5.38, 10.31, 9.65], [2.97, 9.1, 9.66], [4.74, 8.54, 11.56], [-0.06, 12.13, 11.58], [2.38, 13.33, 11.53], [3.56, 10.92, 11.57], [1.17, 9.74, 11.59], [3.02, 9.12, 13.6], [-0.73, 10.44, 13.63], [0.54, 7.96, 13.42], [4.19, 12.77, 13.43], [1.76, 11.6, 13.44], [4.86, 8.3, 15.46], [1.25, 13.0, 15.62], [3.45, 11.35, 15.41], [1.18, 9.85, 15.27], [-0.56, 12.48, 17.43], [0.63, 8.89, 17.54], [4.24, 10.04, 17.46], [3.07, 13.64, 17.38], [1.83, 11.23, 17.47], [2.45, 9.49, 19.37], [0.02, 10.71, 19.36], [3.64, 11.91, 19.34], [-1.18, 8.28, 19.35], [1.24, 13.1, 19.35], [4.24, 10.11, 21.25], [3.04, 13.72, 21.26], [0.62, 8.92, 21.26], [1.84, 11.32, 21.26], [-0.56, 12.53, 21.27], [-1.19, 8.34, 23.16], [2.43, 9.54, 23.16], [0.03, 10.74, 23.17], [1.23, 13.15, 23.17], [3.63, 11.94, 23.17], [-0.58, 12.57, 25.07], [3.02, 13.76, 25.07], [4.23, 10.16, 25.07], [0.61, 8.96, 25.07], [1.82, 11.37, 25.07], [2.41, 9.59, 26.95], [3.63, 11.99, 26.99], [0.01, 10.8, 26.99], [1.2, 13.19, 26.99], [-1.19, 14.38, 26.99], [4.18, 6.76, 13.35]], "top_of_the_easiest_route_A": [[1.2, 3.61, 0.05], [4.21, 0.6, 1.85], [1.78, 5.39, 2.1], [0.62, 1.82, 2.1], [5.42, 4.19, 2.1], [2.99, 3.03, 2.1], [1.83, 5.38, 28.81], [4.2, 4.18, 28.82], [0.62, 3.02, 28.82], [2.99, 7.82, 28.82], [1.2, 9.62, 0.05], [4.21, 6.61, 1.85], [1.78, 11.4, 2.1], [0.62, 7.83, 2.1], [5.42, 10.2, 2.1], [2.99, 9.04, 2.1], [1.83, 11.4, 28.81], [4.2, 10.19, 28.82], [0.62, 9.03, 28.82], [2.99, 13.83, 28.82], [4.8, 2.39, 3.92], [3.61, 4.82, 3.92], [2.42, 1.2, 3.92], [-0.01, 6.02, 3.92], [1.2, 3.61, 3.96], [5.4, 4.21, 5.83], [0.59, 1.8, 5.84], [3.02, 3.01, 5.84], [4.2, 6.61, 5.83], [1.81, 5.42, 5.84], [4.82, 2.43, 7.74], [-0.01, 6.02, 7.74], [2.4, 1.21, 7.73], [3.6, 4.82, 7.74], [1.2, 3.61, 7.73], [4.21, 6.62, 9.67], [1.82, 5.43, 9.64], [0.59, 1.8, 9.63], [5.4, 4.21, 9.67], [3.01, 3.02, 9.63], [4.7, 2.38, 11.58], [0.02, 6.02, 11.46], [2.42, 7.21, 11.59], [3.57, 4.8, 11.6], [1.23, 3.62, 11.44], [3.1, 1.79, 13.75], [0.52, 3.0, 13.75], [4.26, 6.66, 13.37], [1.74, 5.4, 13.55], [4.9, 2.43, 15.48], [1.23, 7.16, 15.66], [3.59, 5.97, 15.64], [2.42, 3.61, 15.5], [-0.59, 6.59, 17.46], [0.6, 2.97, 17.43], [4.21, 4.18, 17.46], [3.01, 7.79, 17.48], [1.8, 5.36, 17.46], [2.4, 3.59, 19.37], [-0.0, 4.79, 19.37], [3.62, 5.99, 19.38], [-1.18, 2.38, 19.37], [1.2, 7.2, 19.38], [4.21, 4.19, 21.27], [3.01, 7.8, 21.26], [0.61, 3.0, 21.28], [1.81, 5.4, 21.27], [-0.59, 6.6, 21.28], [-1.2, 2.39, 23.18], [2.41, 3.59, 23.18], [0.01, 4.8, 23.18], [1.21, 7.2, 23.18], [3.61, 5.99, 23.17], [-0.6, 6.6, 25.08], [3.01, 7.8, 25.08], [4.22, 4.2, 25.08], [0.6, 2.99, 25.08], [1.81, 5.41, 25.08], [2.41, 3.6, 26.96], [3.62, 6.0, 27.0], [0.0, 4.81, 26.99], [1.2, 7.2, 26.99], [-1.19, 8.39, 27.0], [4.8, 8.4, 3.92], [3.61, 10.83, 3.92], [2.41, 7.21, 3.92], [-0.01, 12.02, 3.92], [1.2, 9.62, 3.96], [5.4, 10.22, 5.84], [0.6, 7.8, 5.83], [3.01, 9.02, 5.83], [4.21, 12.62, 5.84], [1.8, 11.43, 5.84], [4.81, 8.4, 7.74], [-0.01, 12.01, 7.74], [2.4, 7.23, 7.74], [3.6, 10.8, 7.74], [1.2, 9.62, 7.74], [4.2, 12.63, 9.61], [1.78, 11.41, 9.64], [0.61, 7.83, 9.66], [5.41, 10.22, 9.62], [2.99, 9.01, 9.66], [4.9, 8.44, 11.59], [0.03, 12.04, 11.61], [2.38, 13.22, 11.45], [3.59, 10.82, 11.47], [1.18, 9.62, 11.59], [3.1, 9.06, 13.36], [-0.67, 10.17, 13.36], [0.5, 7.78, 13.37], [4.87, 11.35, 13.57], [1.85, 11.42, 13.54], [4.74, 8.37, 15.49], [1.17, 13.19, 15.48], [3.59, 12.02, 15.62], [0.03, 10.82, 15.65], [2.38, 9.61, 15.66], [-0.59, 12.62, 17.46], [0.6, 9.0, 17.48], [4.22, 10.2, 17.45], [3.01, 13.82, 17.44], [1.81, 11.43, 17.47], [2.42, 9.6, 19.38], [0.01, 10.81, 19.37], [3.62, 12.01, 19.36], [-1.21, 8.41, 19.37], [1.22, 13.2, 19.38], [4.21, 10.2, 21.27], [3.01, 13.8, 21.28], [0.6, 9.0, 21.27], [1.81, 11.4, 21.28], [-0.59, 12.61, 21.28], [-1.2, 8.4, 23.17], [2.41, 9.6, 23.17], [0.01, 10.8, 23.18], [1.2, 13.21, 23.18], [3.61, 12.0, 23.18], [-0.6, 12.61, 25.08], [3.01, 13.8, 25.08], [4.22, 10.21, 25.08], [0.6, 9.0, 25.08], [1.8, 11.42, 25.08], [2.41, 9.61, 26.96], [3.62, 12.02, 26.99], [0.0, 10.82, 27.0], [1.19, 13.21, 27.0], [-1.19, 14.4, 27.0], [0.04, 4.76, 15.65]]}, "notes_on_the_results": {"doubts": ["For Ru as an interstitial, or on a site beside an interstitial Rh atom, at the boundary: its highest hop along [310] moves 5 atoms at once, by 6.7 Å in all, in a cell only 8.5 Å wide, so its barrier may depend on that width.", "For Ru as an interstitial, or on a site beside an interstitial Rh atom, at the boundary: its highest hop along [-130] moves 5 atoms at once, by 6.7 Å in all, in a cell only 8.5 Å wide, so its barrier may depend on that width.", "For Ru in place of Rh, with one Rh vacancy, in the perfect crystal: the final single point at its highest point in any direction is magnetic, which lowers it by 0.15 eV in r²SCAN, and it wasn't relaxed in that state."]}, "run_times": ["search for forms and paths on the learned potential PET-MAD, 30 runs (107 to 151 atoms): 2 to 3,655 s each on 8 vCPUs (AMD EPYC, AMD EPYC 9755, Intel Xeon).", "search for forms and paths on the learned potential PET-MAD, 3 runs (149 to 151 atoms): 68 to 5,593 s each on 16 vCPUs (AMD EPYC, AMD EPYC 9755, Intel Xeon).", "force constants on the learned potential PET-MAD, from which DFT's optimiser starts, 44 runs (149 to 151 atoms): 39 to 548 s each on 8 vCPUs (AMD EPYC, AMD EPYC 9755, Intel Xeon).", "r²SCAN relaxations of forms, paths and saddles in the DFT code, 49 runs (149 to 151 atoms): 24 to 184 s each on one H100.", "r²SCAN single point, with a search for lower electronic states, in the DFT code, 23 runs (149 to 151 atoms): 66 to 102 s each on one H100.", "PBEsol stresses of the perfect crystal, for its lattice, in the DFT code (1 atoms): 6 s on 16 vCPUs (AMD EPYC).", "PBEsol single point, with a search for lower electronic states, in the DFT code, 10 runs (149 to 151 atoms): 29 to 50 s each on one H100.", "RPBE stresses of the perfect crystal, for its lattice, in the DFT code (1 atoms): 5 s on 16 vCPUs (AMD EPYC).", "RPBE single point, with a search for lower electronic states, in the DFT code, 10 runs (149 to 151 atoms): 29 to 38 s each on one H100.", "r²SCAN single point, with a search for lower electronic states, in the DFT code, 2 runs (108 to 150 atoms): 39 to 83 s each on one H200.", "PBEsol single point, with a search for lower electronic states, in the DFT code (150 atoms): 30 s on one H200.", "RPBE single point, with a search for lower electronic states, in the DFT code (150 atoms): 29 s on one H200.", "r²SCAN relaxations of forms, paths and saddles in the DFT code, 6 runs (107 to 108 atoms): 170 to 867 s each on 8 vCPUs (AMD EPYC, Intel Xeon).", "r²SCAN single point, with a search for lower electronic states, in the DFT code, 6 runs (107 to 108 atoms): 379 to 573 s each on 16 vCPUs (AMD EPYC, Intel Xeon).", "PBEsol single point, with a search for lower electronic states, in the DFT code, 5 runs (107 to 108 atoms): 139 to 651 s each on 8 vCPUs (AMD EPYC, Intel Xeon).", "RPBE single point, with a search for lower electronic states, in the DFT code, 5 runs (107 to 108 atoms): 259 to 715 s each on 8 vCPUs (AMD EPYC, Intel Xeon)."]}